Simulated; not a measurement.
{"property": "segregation of a dopant, solute or vacancy to a planar fault", "host": "RhAl", "host_structure": "B2", "fault": "antiphase boundary on (1 1 0), with a shift of 1/2[1 -1 1]", "guest": "Mn on a site of Al", "series": ["Guests on sites of Al at the antiphase boundary on (1 1 0), with a shift of 1/2[1 -1 1] in B2 RhAl"], "definition": "A segregation energy is that of the cell with the guest at a site, less that with it at the reference, 11.6 Å from the fault's middle. A negative one means that the fault binds the guest. As the clean fault relaxed, its two sides moved 0.8 Å sideways from the ideal structure's.", "method": "r²SCAN, with plane waves and PAW, in a fixed periodic cell of 132 sites, in which the faults lie 23 Å apart and the guest 8.4 Å from its images. The learned potential PET-MAD, which knows no charge, relaxed 15 starts, with the guest or its neighbours pushed off each site. r²SCAN relaxed every atom, from each ideal site, keeping each start's symmetry. The plane waves faded out smoothly about a cutoff of 480 eV, with Gaussian smearing of 0.2 eV, and energies are taken to zero width. It was relaxed on 3×3×1 k-points, and its energy is on 9×8×2. The DFT code's search for lower electronic states ran on each final structure, on the coarser mesh, and included magnetic ones. PBEsol and RPBE repeated the main sites as single points on r²SCAN's structures, at 360 and 360 eV. The structures were scaled by 0.998 for PBEsol and 1.014 for RPBE, which brings the pure host to that functional's own volume. There is no spin–orbit coupling, and no vibration or temperature. Neighbours are listed out to 3.15 Å, or to 1.22 times the nearest one's distance if that is more.", "known_errors": "These segregation energies haven't been checked against measurements. Wider or longer cells, or denser k-meshes, moved the energies of ten substitutional solutes in nonmagnetic elemental metals by 0.005 eV (5%) on average, and at most by 0.02. Larger cells weren't tried in compounds. A search with three times the starts and no symmetry changed one of 13 cases drawn at random, none of them an interstitial, by over 0.01 eV. That was Ni in TiN, by 0.06, which can leave its site in several directions. A metal's expansion is an estimate, corrected by the finer mesh's stress and a guessed stiffness, and can differ by 0.05 Å from its relaxed structure's.", "segregation_energy_on_the_site_nearest_the_fault's_middle_eV": {"r2SCAN": 0.263, "PBEsol": 0.23, "RPBE": 0.235}, "agreement": "The methods agree on the sign. They span 0.033, or 14% of their mean size.", "lowest_site_near_the_fault": {"height_ang": 5.31, "segregation_energy_eV": {"r2SCAN": 0.174, "PBEsol": 0.149, "RPBE": 0.154}}, "sites": [{"height_ang": 1.07, "segregation_energy_eV": {"r2SCAN": 0.263, "PBEsol": 0.23, "RPBE": 0.235}, "r2SCAN": {"without_the_guest": {"neighbours_ang": "1 Rh at 2.560, 2 Rh at 2.568, 2 Rh at 2.594, 2 Rh at 2.648, 2 Al at 2.847, 1 Al at 2.946, 2 Al at 2.979, 1 Al at 3.026", "bader_charge_e": 2.0}, "neighbours_ang": "1 Rh at 2.578, 2 Rh at 2.599, 2 Rh at 2.634, 2 Rh at 2.703, 2 Al at 2.804, 3 Al at 2.960, 1 Al at 3.032", "move_off_the_site_ang": 0.04, "bader_charge_e": 0.78, "moment_muB": 3.85, "segregation_on_the_coarser_mesh_eV": 0.24}}, {"height_ang": 3.18, "segregation_energy_eV": {"r2SCAN": 0.267, "PBEsol": 0.178, "RPBE": 0.212}, "r2SCAN": {"without_the_guest": {"neighbours_ang": "2 Rh at 2.518, 4 Rh at 2.580, 2 Rh at 2.621, 1 Al at 2.946, 2 Al at 2.979, 1 Al at 2.987, 1 Al at 3.003, 1 Al at 3.026", "bader_charge_e": 2.14}, "neighbours_ang": "2 Rh at 2.561, 2 Rh at 2.605, 2 Rh at 2.614, 2 Rh at 2.646, 1 Al at 2.932, 3 Al at 2.963, 1 Al at 2.982, 1 Al at 3.016", "move_off_the_site_ang": 0.01, "bader_charge_e": 0.85, "moment_muB": 3.8, "segregation_on_the_coarser_mesh_eV": 0.241}}, {"height_ang": 5.31, "segregation_energy_eV": {"r2SCAN": 0.174, "PBEsol": 0.149, "RPBE": 0.154}, "r2SCAN": {"without_the_guest": {"neighbours_ang": "2 Rh at 2.539, 4 Rh at 2.580, 2 Rh at 2.595, 3 Al at 2.979, 2 Al at 2.986, 1 Al at 3.003", "bader_charge_e": 2.15}, "neighbours_ang": "2 Rh at 2.585, 4 Rh at 2.612, 2 Rh at 2.625, 1 Al at 2.955, 3 Al at 2.961, 1 Al at 2.976, 1 Al at 2.993", "move_off_the_site_ang": 0.01, "bader_charge_e": 0.85, "moment_muB": 3.88, "segregation_on_the_coarser_mesh_eV": 0.155}}, {"height_ang": 9.53, "segregation_energy_eV": {"r2SCAN": 0.017}, "r2SCAN": {"without_the_guest": {"neighbours_ang": "2 Rh at 2.570, 6 Rh at 2.580, 5 Al at 2.979, 1 Al at 2.984", "bader_charge_e": 2.15}, "neighbours_ang": "2 Rh at 2.609, 6 Rh at 2.616, 4 Al at 2.961, 2 Al at 2.966", "move_off_the_site_ang": 0.0, "bader_charge_e": 0.84, "moment_muB": 3.9, "segregation_on_the_coarser_mesh_eV": 0.014}}, {"height_ang": 11.64, "role": "the reference", "stands_at_eV": 0.0, "r2SCAN": {"without_the_guest": {"neighbours_ang": "8 Rh at 2.579, 6 Al at 2.979", "bader_charge_e": 2.15}, "neighbours_ang": "8 Rh at 2.616, 6 Al at 2.962", "move_off_the_site_ang": 0.0, "bader_charge_e": 0.84, "moment_muB": 3.9}}], "relaxation_volume_at_the_reference_from_the_cell's_pressure_r2SCAN_ang3": 1.5, "clean_fault_r2SCAN": {"energy_mJ_per_m2": 744, "expansion_along_the_normal_ang": 0.2, "volume_for_each_site_ang3": 13.33}, "perfect_crystal_r2SCAN": {"space_group": "Pm-3m (221)", "unstrained_cell_to_which_the_indices_refer": {"a_ang": 2.979, "b_ang": 2.979, "c_ang": 2.979, "alpha": 90.0, "beta": 90.0, "gamma": 90.0}, "bulk_modulus_at_fixed_shape_and_sites_GPa": 213}, "structures_r2SCAN": {"about": "The atoms are those nearest the guest, in Å from it, with z along the fault's normal.", "cell_ang": [[0.0, 8.425, 0.0], [-8.936, 0.0, 0.0], [-1.489, 0.828, 23.366]], "at_a_height_of_1.07_ang": ["Mn 0.000 0.000 0.000", "Rh 0.002 1.158 -2.304", "Rh 1.511 -2.110 0.127", "Rh -1.512 -2.111 0.128", "Rh 1.502 2.161 0.117", "Rh -1.501 2.161 0.116", "Rh 1.502 -0.049 2.246", "Rh -1.501 -0.048 2.247", "Al -1.489 -0.957 -2.174", "Al 1.490 -0.957 -2.175", "Al -2.958 0.013 0.047", "Al 2.961 0.014 0.047", "Al 0.000 2.045 2.143", "Al 0.000 -2.139 2.148", "Rh 0.002 -3.074 -2.266", "Rh -2.967 1.135 -2.260", "Rh 2.972 1.135 -2.261", "Al 0.001 -4.197 0.044", "Al 1.494 3.267 -2.185", "Al -1.493 3.267 -2.186", "Al -2.977 2.062 2.159", "Al 2.978 2.062 2.160", "Al -2.979 -2.153 2.163", "Al 2.980 -2.153 2.163", "Al 0.001 -0.057 4.286", "Rh 0.001 -0.898 -4.374", "Al -1.493 1.208 -4.307", "Al 1.495 1.208 -4.308"], "at_the_reference": ["Mn 0.000 0.000 0.000", "Rh 1.509 0.000 2.136", "Rh -1.509 0.000 -2.136", "Rh 1.509 -2.137 0.000", "Rh 1.509 2.137 0.000", "Rh -1.509 -2.137 0.000", "Rh -1.509 2.137 0.000", "Rh -1.510 0.000 2.137", "Rh 1.510 0.000 -2.137", "Al 2.960 0.000 0.000", "Al -2.960 0.000 0.000", "Al 0.000 -2.094 2.097", "Al 0.000 -2.093 -2.097", "Al 0.000 2.093 2.097", "Al 0.000 2.094 -2.097", "Al 0.000 4.213 0.000", "Al 2.977 2.107 2.110", "Al -2.977 -2.107 -2.110", "Al 2.978 -2.107 2.110", "Al 2.978 -2.107 -2.110", "Al 2.978 2.107 -2.110", "Al -2.978 -2.107 2.110", "Al -2.978 2.107 2.110", "Al -2.978 2.107 -2.110", "Al -0.001 -0.002 4.222", "Al 0.001 0.002 -4.222"]}, "run_times": ["r²SCAN relaxation of the perfect crystal, in the DFT code (2 atoms): 13 s on 8 vCPUs (AMD EPYC).", "a search of a boundary's structures on the learned potential PET-MAD (22 atoms): 45 s on 16 vCPUs (AMD EPYC).", "r²SCAN relaxation of a fault, with single points of it and of the perfect crystal, in the DFT code (22 atoms): 514 s on 16 vCPUs (AMD EPYC).", "a search of a guest's sites and forms on the learned potential PET-MAD (132 atoms): 29 s on 16 vCPUs (Intel Xeon).", "r²SCAN runs of the wide cell without a guest, in the DFT code, 2 runs (132 atoms): 329 to 482 s each on 16 vCPUs (AMD EPYC, AMD EPYC 9755).", "r²SCAN relaxation and single point of a guest at one site, in the DFT code (132 atoms): 1,793 s on 32 vCPUs (Intel Xeon).", "r²SCAN relaxation and single point of a guest at one site, in the DFT code, 4 runs (132 atoms): 53 to 61 s each on one H100.", "PBEsol search for the perfect crystal's volume, in the DFT code (2 atoms): 5 s on 8 vCPUs (AMD EPYC).", "PBEsol single points on r²SCAN's structures, in the DFT code (132 atoms): 528 s on 16 vCPUs (Intel Xeon 6975P-C).", "PBEsol single points on r²SCAN's structures, in the DFT code, 3 runs (132 atoms): 30 to 32 s each on one H100.", "RPBE search for the perfect crystal's volume, in the DFT code (2 atoms): 7 s on 8 vCPUs (AMD EPYC).", "RPBE single points on r²SCAN's structures, in the DFT code (132 atoms): 533 s on 16 vCPUs (AMD EPYC 9755).", "RPBE single points on r²SCAN's structures, in the DFT code, 3 runs (132 atoms): 29 to 32 s each on one H100."]}